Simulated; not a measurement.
{"property": "nucleation of a metal on a surface: a small cluster, flat against heaped", "metal": "Fe", "atoms": 6, "substrate": "bare β-Si₃N₄(0001)", "series": ["Fe clusters on bare β-Si₃N₄(0001), by the number of atoms", "Clusters of 6 atoms on bare β-Si₃N₄(0001), by the metal", "Clusters of 6 Fe atoms, by the substrate"], "slab": "The slab was cut from the bulk crystal, with five atomic planes. Its lowest layers are held at the bulk's places, and their cut bonds are capped with H. Its top was annealed with the learned potential PET-MAD-S 1.6, and r²SCAN+rVV10 then chose among several forms. Its cell has 123 atoms. This is the cleaved face, whose threefold Si and twofold N atoms have states in the gap. The crystal's own narrow channels run straight through the slab, to its held back. So a structure in which the slab's atoms have moved far can count some of that gain as binding.", "method": "Plane-wave PAW DFT, with a dipole correction, a 2×2 k-mesh and 0.03 eV of Gaussian smearing, from which the energies are extrapolated to none. r²SCAN+rVV10 (cutoff 510 eV) chose the structures. PBEsol (510 eV) and rev-vdW-DF2 (510 eV) relaxed those again wherever they give a value, with no wider search. All are on r²SCAN+rVV10's lattice. HSE06+D3(BJ) (510 eV) gives single points on r²SCAN+rVV10's structures. In the DFT code each final energy had a search for lower electronic states with collinear spins, which doesn't try every magnetic order. There is no spin–orbit, zero-point or thermal term, and no vibrations were calculated. The free atom is in each method's lowest state, which needn't be the real atom's.", "search": "The learned potentials PET-MAD-S v1.6.0 and PET-OMat-S v1.0.0 (with D3) and a third one relaxed 530 random, grown and altered starts, and any that split or came within 4.3 Å of its periodic image was dropped. r²SCAN+rVV10 at 450 eV on a 1×1 k-mesh shifted off Γ began to relax 19 of their low structures, and went on with 5, of which 2 had the full settings. A potential also chose some of the relaxations' steps, but every structure here ends on DFT's own forces (at most 0.06 eV/Å, or 0.08 in the other relaxed methods).", "definitions": "A cluster is heaped if an atom sits on top of others, or stands over 1.2 Å above one and clearly further from the slab, so an upright one counts. Any other is called flat, and can be tilted, puckered or even three-dimensional. Either may be a saddle. One under which a bond of the slab has parted counts apart, as reacted. Reactions, alloying and defects weren't searched for. But for their difference, the energies are of the lower of flat and heaped, and a positive binding is a gain.", "known_errors": "This method missed our own marks against measurements. In r²SCAN+rVV10, dimers' binding on metals had a median error of 47% (0.09 eV; always guessing the measured median gives 34%), too strong in 6 of 14, with the right sign in 10 of 11 changes over 0.1 eV. Lone atoms' binding, nearly all on metals, had a median error of 26% (0.53 eV; always guessing the measured median gives 15%), too strong in 21 of 26, with the right sign in 48 of 62 changes over 0.1 eV. Whether the flat cluster of six is the lower gave the observed wetting in 50 of 59 pairs, and wrongly said 'wets' in 9 and 'does not wet' in 0, while guessing that metals alone are wetted gets 50. No nitride, silica or passivated face was among these. A search of twice the effort from another seed, on 25 random pairs of this sort, ended over 0.1 eV lower for 8 of 129 structures and as much higher for 1 (by at most 1.2 eV, or 11% of that one's binding against free atoms). It found 6 forms that the first hadn't, and missed 3. With a denser mesh (and a metal one layer thicker) or a wider sheet, the binding per atom of 12 clusters of four against free atoms moved by at most 0.09 eV (2%). Heaped less flat moved by at most 0.11 eV (10% of its mean size), but for one case whose new search missed the lowest heap, by 2.0 eV.", "doubts": ["Some of these results are doubtful; see the notes after them."], "note": "Its flat form's atoms differ in height by 1.2 Å, so that form isn't a level layer.", "energies_eV": {"heaped less flat, for the whole cluster (positive if flat is lower)": {"r²SCAN+rVV10": 1.03, "PBEsol": 0.79, "rev-vdW-DF2": 0.72, "HSE06+D3(BJ)": 1.82}, "binding per atom, against lone adatoms": {"r²SCAN+rVV10": -0.37, "PBEsol": -0.21, "rev-vdW-DF2": -0.2, "HSE06+D3(BJ)": -0.46}, "binding of the last atom, against a lone adatom": {"r²SCAN+rVV10": -0.12, "PBEsol": -0.3, "rev-vdW-DF2": -0.3}, "energy per atom over the bulk metal": {"r²SCAN+rVV10": 0.42, "PBEsol": 0.73, "rev-vdW-DF2": 0.63}, "binding per atom, against free atoms": {"r²SCAN+rVV10": 4.46, "PBEsol": 4.93, "rev-vdW-DF2": 4.41, "HSE06+D3(BJ)": 3.9}, "binding against two clusters, of 4 and 2 atoms": {"r²SCAN+rVV10": -0.99, "PBEsol": -1.16, "rev-vdW-DF2": -0.98, "HSE06+D3(BJ)": -1.0}, "binding against two clusters, of 3 and 3 atoms": {"r²SCAN+rVV10": -1.37, "PBEsol": -1.49, "rev-vdW-DF2": -1.53}}, "agreement_on_the_sign": {"heaped less flat, for the whole cluster (positive if flat is lower)": "all 4 methods agree", "binding per atom, against lone adatoms": "all 4 methods agree"}, "changes_of_form": ["The methods' values for the flat cluster are of unlike magnetic states, whose atoms' moments sum to 19.7 μB in r²SCAN+rVV10, 0.3 μB in PBEsol, 18.8 μB in rev-vdW-DF2 and 6.5 μB in HSE06+D3(BJ)."], "structures_in_r²SCAN+rVV10": {"surface_cell_ang": [[13.16, 0.0], [-6.58, 11.4]], "flat": {"shape": "three-dimensional", "raised_atoms": 0, "distances_between_neighbours_ang": [2.4, 2.44, 2.49, 2.54, 2.55, 2.63], "each_atom's_nearest_in_the_slab_ang": ["N 2.02", "N 1.94", "N 1.92", "N 1.92", "N 2.09, N 2.10, N 2.17", "N 2.18, N 2.22, N 2.24"], "heights_over_the_clean_slab's_highest_atom_but_H_ang": [1.17, 1.14, 1.08, 1.12, -0.03, 0.51], "largest_move_of_a_slab_atom_but_H_ang": 0.47, "bader_charge_e": 3.31, "atoms'_Hirshfeld_moments_muB": [3.3, 3.2, 3.4, 3.4, 3.1, 3.2], "moment_of_the_cell_muB": 20.0, "highest_filled_and_lowest_empty_level_on_the_mesh_from_the_vacuum_eV": [-4.35, -3.59], "binding_within_the_cluster_lifted_off_and_frozen_eV": 8.13, "binding_of_that_frozen_cluster_to_the_slab_eV": 18.63, "distance_to_its_periodic_image_ang": 6.4, "atoms_from_its_middle_ang": ["Fe 2.46 -0.99 0.33", "Fe -1.15 0.85 0.31", "Fe -3.28 -0.34 0.25", "Fe -3.33 2.07 0.29", "Fe 4.00 -2.75 -0.86", "Fe 1.30 1.17 -0.32"], "nearest_slab_atoms_ang": ["N -4.61 -0.56 -1.11", "N -2.82 3.29 -1.10", "N -0.31 -0.12 -1.15", "N 3.82 -0.68 -1.13", "N 2.37 -4.05 -1.13", "N 5.84 -3.87 -1.12", "N 2.00 3.12 -1.02", "N 1.82 0.88 -2.48", "Si 1.38 -2.66 -1.02", "Si -1.17 2.90 -0.99", "Si -5.12 1.07 -1.01", "Si -1.45 -1.43 -0.99", "Si 5.54 -0.70 -1.09", "Si 0.07 0.68 -2.59", "Si 2.55 2.46 -2.51", "N 6.01 -1.50 -2.57", "Si 2.82 -0.55 -2.55", "N 1.72 -1.85 -2.58", "Si 5.33 -5.41 -1.36", "Si -4.12 -1.41 -2.50", "Si 6.61 -3.13 -2.48", "Si -3.79 3.33 -2.50", "N -0.62 2.27 -2.56", "N -2.37 -1.54 -2.52", "N -4.80 1.91 -2.53", "Si 2.49 -5.09 -2.47", "N 4.20 -5.52 -2.60"]}, "heaped": {"shape": "three-dimensional", "raised_atoms": 1, "distances_between_neighbours_ang": [2.35, 2.35, 2.36, 2.38, 2.44, 2.56, 2.56, 2.63, 2.87], "each_atom's_nearest_in_the_slab_ang": ["N 2.05, N 2.15", "N 2.03", "N 1.97", "N 1.91", "N 1.92", "N 3.29"], "heights_over_the_clean_slab's_highest_atom_but_H_ang": [0.5, 1.15, 1.11, 1.13, 1.05, 2.67], "largest_move_of_a_slab_atom_but_H_ang": 0.46, "bader_charge_e": 2.53, "atoms'_Hirshfeld_moments_muB": [3.1, 3.1, 2.9, 3.5, 3.4, 3.5], "moment_of_the_cell_muB": 20.0, "highest_filled_and_lowest_empty_level_on_the_mesh_from_the_vacuum_eV": [-4.42, -3.75], "binding_within_the_cluster_lifted_off_and_frozen_eV": 10.61, "binding_of_that_frozen_cluster_to_the_slab_eV": 15.11, "distance_to_its_periodic_image_ang": 8.3, "atoms_from_its_middle_ang": ["Fe 2.31 -1.03 -0.77", "Fe 1.65 1.35 -0.11", "Fe -0.29 0.01 -0.16", "Fe -2.62 1.23 -0.14", "Fe -2.59 -1.12 -0.22", "Fe 1.54 -0.44 1.40"], "nearest_slab_atoms_ang": ["N -2.14 2.44 -1.53", "N -3.95 -1.36 -1.55", "N 0.45 -1.07 -1.63", "N 2.66 2.47 -1.47", "N 4.32 -1.32 -1.50", "N 2.48 0.08 -2.89", "Si -0.81 -2.26 -1.45", "Si -4.47 0.25 -1.43", "Si -0.47 2.12 -1.43", "Si 3.49 -1.37 -3.02", "Si 1.96 -3.58 -1.56", "N 2.41 -2.69 -3.02", "Si 0.75 -0.12 -3.02", "Si 1.86 3.88 -1.75", "Si -3.46 -2.18 -2.95", "N 0.23 3.84 -1.27", "Si -3.13 2.51 -2.93", "N -1.72 -2.32 -2.97", "N 0.04 1.45 -3.00", "Si 3.18 1.67 -2.91", "N -4.16 1.10 -2.96"]}}, "states_in_HSE06+D3(BJ)": {"flat": {"moment_of_the_cell_muB": 6.0, "highest_filled_and_lowest_empty_level_on_the_mesh_from_the_vacuum_eV": [-4.34, -2.86]}, "heaped": {"moment_of_the_cell_muB": 20.0, "highest_filled_and_lowest_empty_level_on_the_mesh_from_the_vacuum_eV": [-4.72, -2.97]}, "clean slab": {"band_edges_from_the_vacuum_on_a_3x3_mesh_through_Gamma_eV": [-6.75, -3.02]}, "D3's_part_of_heaped_less_flat_which_can_jump_with_coordination_eV": 0.33}, "lone_adatom": {"binding_against_the_free_atom_eV": {"r²SCAN+rVV10": 4.83, "PBEsol": 5.15, "rev-vdW-DF2": 4.61, "HSE06+D3(BJ)": 4.36}, "in_r²SCAN+rVV10": {"each_atom's_nearest_in_the_slab_ang": ["N 1.98, N 2.09"], "heights_over_the_clean_slab's_highest_atom_but_H_ang": [0.1], "largest_move_of_a_slab_atom_but_H_ang": 0.39, "bader_charge_e": 0.99, "atoms'_Hirshfeld_moments_muB": [3.1], "moment_of_the_cell_muB": 2.0, "highest_filled_and_lowest_empty_level_on_the_mesh_from_the_vacuum_eV": [-5.18, -3.67]}}, "free_atom's_unpaired_electrons": {"r²SCAN+rVV10": 4.0, "PBEsol": 4.0, "rev-vdW-DF2": 4.0, "HSE06+D3(BJ)": 4.0}, "bulk_metal_cohesive_energy_eV": {"r²SCAN+rVV10": 4.88, "PBEsol": 5.66, "rev-vdW-DF2": 5.03}, "clean_slab_in_r²SCAN+rVV10": {"band_edges_from_the_vacuum_on_a_3x3_mesh_through_Gamma_eV": [-6.19, -3.34]}, "other_runs": "Those of the lone adatom, the clean slab and the other references are in this pair's record of two atoms, and each smaller cluster's in its own.", "notes_on_the_results": {"doubts": ["An atom of the heaped cluster of 5 lies 0.9 Å below the slab's highest atom but H, and so in the surface or a hollow of it.", "The program questioned the state or energy of the flat cluster in HSE06+D3(BJ) (dispersion_reference_change, unconfirmed_state) and the heaped cluster in HSE06+D3(BJ) (lost_charge_order)."]}, "run_times": ["relaxations with a learned potential, and not DFT, 5 runs (129 atoms): 1 to 34 s each on one shared H100.", "search for a cluster's structures on the learned potential PET-MAD-S v1.6.0 (129 atoms): 1,640 s on 8 vCPUs (AMD EPYC).", "search for a cluster's structures on the learned potential PET-OMat-S v1.0.0 (129 atoms): 624 s on 8 vCPUs (Intel Xeon).", "r²SCAN+rVV10 points of a first look at a cluster, in the DFT code, 9 runs (129 atoms): 12 to 17 s each on one H100.", "r²SCAN+rVV10 points of a first look at a cluster (first steps chosen on PET-MAD-S v1.6.0, corrected to them), in the DFT code, 6 runs (129 atoms): 21 to 23 s each on one H100.", "r²SCAN+rVV10 points of a first look at a cluster (first steps chosen on PET-OMat-S v1.0.0, corrected to them), in the DFT code, 4 runs (129 atoms): 22 to 25 s each on one H100.", "r²SCAN+rVV10 points that relax a cluster (first steps chosen on PET-OMat-S v1.0.0, corrected to them), in the DFT code, 2 runs (129 atoms): 25 to 41 s each on one H100.", "r²SCAN+rVV10 points that relax a cluster, in the DFT code (129 atoms): 13 s on one H100.", "r²SCAN+rVV10 points that relax a cluster (first steps chosen on PET-MAD-S v1.6.0, corrected to them), in the DFT code, 2 runs (129 atoms): 39 to 44 s each on one H100.", "r²SCAN+rVV10 points that relax a cluster, with the search for lower states (first steps chosen on PET-OMat-S v1.0.0, corrected to them), in the DFT code (129 atoms): 83 s on one H100.", "r²SCAN+rVV10 points that relax a cluster, with the search for lower states (first steps chosen on PET-MAD-S v1.6.0, corrected to them), in the DFT code (129 atoms): 77 s on one H100.", "PBEsol points that relax a cluster, with the search for lower states (first steps chosen on PET-OMat-S v1.0.0, corrected to them), in the DFT code (129 atoms): 118 s on one H100.", "rev-vdW-DF2 points that relax a cluster, with the search for lower states (first steps chosen on PET-OMat-S v1.0.0, corrected to them), in the DFT code (129 atoms): 71 s on one H100.", "HSE06+D3(BJ) single point of a cluster on its slab, with the search for lower states, in the DFT code, 2 runs (129 atoms): 252 to 273 s each on one H100.", "r²SCAN+rVV10 single points of a cluster lifted off its slab, with the search for lower states, in the DFT code, 2 runs (6 atoms): 41 to 47 s each on one H100.", "PBEsol points that relax a cluster, with the search for lower states (first steps chosen on PET-MAD-S v1.6.0, corrected to them), in the DFT code (129 atoms): 60 s on one H100.", "rev-vdW-DF2 points that relax a cluster, with the search for lower states (first steps chosen on PET-MAD-S v1.6.0, corrected to them), in the DFT code (129 atoms): 101 s on one H100."]}